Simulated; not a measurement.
{"formula": "CeCu6O8Br", "space_group": "Fm-3m", "property": "magnetic ground state among collinear orders", "method": {"name": "r²SCAN", "program": "dft", "known_error": "On oxides and halides that come out as metals without a U in our tests, it told rightly whether a magnet has a net moment or is an antiferromagnet in 25 of 44, and gave moments to 32 of 38 that have no magnetic order. Its competing phases and elements may have used any of our builds. Put on one zero, their energies agreed within 0.13 meV per atom in nine of ten, but about one magnetic run in fifty ended in another state."}, "notes": ["The moments are spins alone, and a site's is that within a sphere whose radius is about 0.4 of its atom's shortest bond.", "The polarisation is averaged over about 0.1 eV.", "r²SCAN leaves the 4f electron of trivalent Ce at the Fermi level, which can make an insulator a metal. A partly filled 4f shell has several states in r²SCAN, and a calculation can end in one that is up to 0.1 eV per atom above the lowest.", "Without a U, r²SCAN can turn an insulating oxide or halide with moments into a metal.", "r²SCAN can give a metal moments that are too large, or that the real one lacks, and can choose the wrong order."], "caution": "Some of these results are doubtful; see the notes after them.", "values": {"magnetic_order": "ferrimagnetic", "kind_of_order_is_decided_in_this_method": true, "net_moment_μB_per_formula_unit": 1.0, "magnetisation_T": 0.058, "site_moments_μB": {"Cu": [0.45, -0.54]}, "spin_polarisation_at_fermi_level_percent": 97, "whole_band_gap_of_the_insulating_spin_eV": 0.34, "list_of_orders": [{"order": "the ground state's order (spins opposed in 2/3 of the Cu–Cu pairs at 3.29 Å and none at 4.65 Å)", "energy_meV_per_magnetic_atom": -40}, {"order": "spins opposed in half of the Cu–Cu pairs at 3.29 Å and all at 4.65 Å", "energy_meV_per_magnetic_atom": -34}, {"order": "spins opposed in half of the Cu–Cu pairs at 3.29 Å and 2/3 at 4.65 Å", "energy_meV_per_magnetic_atom": -29}, {"order": "spins opposed in half of the Cu–Cu pairs at 3.29 Å and 5/9 at 4.65 Å", "energy_meV_per_magnetic_atom": -28}, {"order": "parallel spins", "energy_meV_per_magnetic_atom": 0}]}, "structure": {"cell": {"a": 9.283}, "sites": [["Ce", "4a", 0, 0, 0], ["Cu", "24d", 0, 0.25, 0.25], ["O", "32f", 0.1448, 0.1448, 0.1448], ["Br", "4b", 0.5, 0.5, 0.5]], "relaxed_in": "r²SCAN", "starting_structure": "a guess, made by putting other elements into another crystal's structure, and relaxing or resizing it with learned potentials"}, "ground_state": {"method": "r²SCAN", "program": "dft", "energy_above_hull_meV_per_atom": 0}, "notes_on_the_results": {"notes": ["By their coarse meshes of k-points, the list's energies can be several meV off.", "Spins are opposed in 2/3 of the Cu–Cu pairs at 3.28 Å and in none at 4.64 Å.", "This is the lowest state found from 11 collinear starts. The list's distances and energies, per Cu, are from rougher runs with fewer k-points, on the structure relaxed from parallel spins. With the two compared states relaxed and with the full k-points, this state lies 42 meV per Cu below parallel spins. The list leaves out further states, from −26 up.", "It is a half-metal, with its gap in the minority spin."]}}